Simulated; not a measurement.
{"property": "nucleation of a metal on a surface: a small cluster, flat against heaped", "metal": "Zn", "atoms": 2, "substrate": "W(110)", "series": ["Zn clusters on W(110), by the number of atoms", "Clusters of 2 atoms on W(110), by the metal", "Clusters of 2 Zn atoms, by the substrate"], "slab": "The slab was cut from the bulk crystal, and its lowest 48 atoms are held. Its cell has 96 atoms.", "method": "Plane-wave PAW DFT, with a dipole correction, a 3×3 k-mesh and 0.15 eV of Gaussian smearing, from which the energies are extrapolated to none. r²SCAN+rVV10 (cutoff 450 eV) chose the structures. RPBE (420 eV) and PBEsol (420 eV) relaxed those again wherever they give a value, with no wider search. Each of these has its own lattice constant. In the DFT code each final energy had a search for lower electronic states with collinear spins, which doesn't try every magnetic order. There is no spin–orbit, zero-point or thermal term, and no vibrations were calculated. The free atom is in each method's lowest state, which needn't be the real atom's.", "search": "The learned potentials PET-MAD-S v1.6.0 and PET-OMat-S v1.0.0 (with D3) relaxed 200 random, grown and altered starts, and any that split or came within 4.3 Å of its periodic image was dropped. r²SCAN+rVV10 at 450 eV on a 2×2 k-mesh shifted off Γ began to relax 7 of their low structures, and went on with 3, of which 3 had the full settings. A potential also chose some of the relaxations' steps, but every structure here ends on DFT's own forces (at most 0.06 eV/Å, or 0.08 in the other relaxed methods).", "definitions": "A cluster is heaped if an atom sits on top of others, or stands over 1.2 Å above one and clearly further from the slab, so an upright one counts. Any other is called flat, and can be tilted, puckered or even three-dimensional. Either may be a saddle. One under which a bond of the slab has parted counts apart, as reacted. Reactions, alloying and defects weren't searched for. But for their difference, the energies are of the lower of flat and heaped, and a positive binding is a gain.", "known_errors": "This method missed our own marks against measurements. In r²SCAN+rVV10, dimers' binding on metals had a median error of 47% (0.09 eV; always guessing the measured median gives 34%), too strong in 6 of 14, with the right sign in 10 of 11 changes over 0.1 eV. Lone atoms' binding, nearly all on metals, had a median error of 26% (0.53 eV; always guessing the measured median gives 15%), too strong in 21 of 26, with the right sign in 48 of 62 changes over 0.1 eV. Whether the flat cluster of six is the lower gave the observed wetting in 50 of 59 pairs, and wrongly said 'wets' in 9 and 'does not wet' in 0, while guessing that metals alone are wetted gets 50. No nitride, silica or passivated face was among these. A search of twice the effort from another seed, on 25 random pairs of this sort, ended over 0.1 eV lower for 8 of 129 structures and as much higher for 1 (by at most 1.2 eV, or 11% of that one's binding against free atoms). It found 6 forms that the first hadn't, and missed 3. With a denser mesh (and a metal one layer thicker) or a wider sheet, the binding per atom of 12 clusters of four against free atoms moved by at most 0.09 eV (2%). Heaped less flat moved by at most 0.11 eV (10% of its mean size), but for one case whose new search missed the lowest heap, by 2.0 eV.", "energies_eV": {"heaped less flat, for the whole cluster (positive if flat is lower)": {"r²SCAN+rVV10": 1.45, "RPBE": 0.87, "PBEsol": 1.37}, "binding per atom, against lone adatoms": {"r²SCAN+rVV10": 0.09, "RPBE": 0.04, "PBEsol": 0.09}, "binding of the last atom, against a lone adatom": {"r²SCAN+rVV10": 0.18, "RPBE": 0.07, "PBEsol": 0.17}, "energy per atom over the bulk metal": {"r²SCAN+rVV10": -0.37, "RPBE": -0.43, "PBEsol": -0.33}, "binding per atom, against free atoms": {"r²SCAN+rVV10": 2.05, "RPBE": 1.17, "PBEsol": 1.92}}, "agreement_on_the_sign": {"heaped less flat, for the whole cluster (positive if flat is lower)": "all 3 methods agree", "binding per atom, against lone adatoms": "too close to tell, as a value is within 0.04 eV of zero"}, "structures_in_r²SCAN+rVV10": {"surface_cell_ang": [[10.95, -7.74], [7.3, 10.33]], "flat": {"shape": "a line", "raised_atoms": 0, "distances_between_neighbours_ang": [2.63], "each_atom's_nearest_in_the_slab_ang": ["W 2.57, W 2.58, W 2.90", "W 2.57, W 2.58, W 2.91"], "heights_over_the_clean_slab's_highest_atom_but_H_ang": [1.97, 1.97], "largest_move_of_a_slab_atom_but_H_ang": 0.1, "bader_charge_e": -0.16, "atoms'_Hirshfeld_moments_muB": [0.0, 0.0], "moment_of_the_cell_muB": 0.0, "work_function_eV": 4.74, "binding_within_the_cluster_lifted_off_and_frozen_eV": 0.03, "binding_of_that_frozen_cluster_to_the_slab_eV": 4.08, "distance_to_its_periodic_image_ang": 11.2, "atoms_from_its_middle_ang": ["Zn -0.38 1.26 0.00", "Zn 0.38 -1.26 0.00"], "nearest_slab_atoms_ang": ["W 1.43 0.07 -1.94", "W -1.43 -0.07 -1.94", "W -0.49 -2.65 -1.98", "W 0.49 2.65 -1.98", "W 2.26 -2.56 -1.91", "W -2.26 2.57 -1.91"]}, "heaped": {"shape": "a line", "raised_atoms": 1, "distances_between_neighbours_ang": [2.45], "each_atom's_nearest_in_the_slab_ang": ["W 4.60", "W 2.58, W 2.59, W 2.94"], "heights_over_the_clean_slab's_highest_atom_but_H_ang": [4.41, 1.99], "largest_move_of_a_slab_atom_but_H_ang": 0.06, "bader_charge_e": 0.06, "atoms'_Hirshfeld_moments_muB": [0.0, 0.0], "moment_of_the_cell_muB": 0.0, "work_function_eV": 4.39, "binding_within_the_cluster_lifted_off_and_frozen_eV": -0.08, "binding_of_that_frozen_cluster_to_the_slab_eV": 2.74, "distance_to_its_periodic_image_ang": 12.5, "atoms_from_its_middle_ang": ["Zn 0.08 0.17 1.21", "Zn -0.08 -0.17 -1.21"], "nearest_slab_atoms_ang": ["W -1.01 -1.51 -3.20", "W 0.89 1.16 -3.21", "W -1.88 1.11 -3.15", "W 1.76 -1.46 -3.15"]}}, "lone_adatom": {"binding_against_the_free_atom_eV": {"r²SCAN+rVV10": 1.96, "RPBE": 1.13, "PBEsol": 1.83}, "in_r²SCAN+rVV10": {"each_atom's_nearest_in_the_slab_ang": ["W 2.57, W 2.57, W 2.94, W 2.95"], "heights_over_the_clean_slab's_highest_atom_but_H_ang": [1.97], "largest_move_of_a_slab_atom_but_H_ang": 0.06, "bader_charge_e": -0.04, "atoms'_Hirshfeld_moments_muB": [0.0], "moment_of_the_cell_muB": 0.0, "work_function_eV": 4.8}}, "free_atom's_unpaired_electrons": {"r²SCAN+rVV10": 0.0, "RPBE": 0.0, "PBEsol": 0.0}, "bulk_metal_cohesive_energy_eV": {"r²SCAN+rVV10": 1.69, "RPBE": 0.74, "PBEsol": 1.58}, "clean_slab_in_r²SCAN+rVV10": {"work_function_eV": 4.98}, "run_times": ["search for a cluster's structures on the learned potential PET-MAD-S v1.6.0, 2 runs (97 to 98 atoms): 180 to 329 s each on 8 vCPUs (AMD EPYC).", "search for a cluster's structures on the learned potential PET-OMat-S v1.0.0, 2 runs (97 to 98 atoms): 151 to 183 s each on 8 vCPUs (AMD EPYC).", "r²SCAN+rVV10 points of a first look at a cluster (first steps chosen on PET-MAD-S v1.6.0, corrected to them), in the DFT code, 4 runs (97 to 98 atoms): 139 to 329 s each on 8 vCPUs (AMD EPYC, AMD EPYC 9755, Intel Xeon).", "r²SCAN+rVV10 points of a first look at a cluster (first steps chosen on PET-OMat-S v1.0.0, corrected to them), in the DFT code, 5 runs (97 to 98 atoms): 176 to 515 s each on 8 vCPUs (AMD EPYC, AMD EPYC 9755, Intel Xeon).", "r²SCAN+rVV10 points that relax a cluster, with the search for lower states (first steps chosen on PET-MAD-S v1.6.0, corrected to them), in the DFT code, 3 runs (97 to 98 atoms): 754 to 1,418 s each on 32 vCPUs (AMD EPYC 9755, Intel Xeon).", "r²SCAN+rVV10 points that relax a cluster, with the search for lower states (first steps chosen on PET-OMat-S v1.0.0, corrected to them), in the DFT code (98 atoms): 956 s on 32 vCPUs (AMD EPYC 9755).", "RPBE points that relax a cluster, with the search for lower states (first steps chosen on PET-MAD-S v1.6.0, corrected to them), in the DFT code, 2 runs (97 to 98 atoms): 396 to 473 s each on 32 vCPUs (AMD EPYC 9755).", "PBEsol points that relax a cluster, with the search for lower states (first steps chosen on PET-MAD-S v1.6.0, corrected to them), in the DFT code, 2 runs (97 to 98 atoms): 317 to 650 s each on 32 vCPUs (AMD EPYC 9755, Intel Xeon).", "r²SCAN+rVV10 single points of a cluster lifted off its slab, with the search for lower states, in the DFT code, 2 runs (2 atoms): 103 to 157 s each on 8 vCPUs (Intel Xeon).", "RPBE points that relax a cluster, with the search for lower states (first steps chosen on PET-OMat-S v1.0.0, corrected to them), in the DFT code (98 atoms): 463 s on 32 vCPUs (AMD EPYC 9755).", "PBEsol points that relax a cluster, with the search for lower states (first steps chosen on PET-OMat-S v1.0.0, corrected to them), in the DFT code (98 atoms): 456 s on 32 vCPUs (Intel Xeon).", "r²SCAN+rVV10 relaxation of a bulk metal in the DFT code, 2 runs (1 to 2 atoms): 9 to 10 s each on 8 vCPUs (AMD EPYC).", "r²SCAN+rVV10 relaxation of a clean slab (96 atoms): 824 s on 16 vCPUs (AMD EPYC).", "test of whether clusters break a slab's bonds, on the learned potential PET-MAD-S v1.6.0 (100 atoms): 127 s on 4 vCPUs (AMD EPYC).", "test of whether clusters break a slab's bonds, on the learned potential PET-OMat-S v1.0.0 (100 atoms): 49 s on 4 vCPUs (Intel Xeon).", "RPBE relaxation of a bulk metal in the DFT code, 2 runs (1 to 2 atoms): 7 to 8 s each on 8 vCPUs (AMD EPYC).", "RPBE relaxation of a clean slab, 2 runs (96 atoms): 51 to 426 s each on 16 vCPUs (AMD EPYC).", "PBEsol relaxation of a bulk metal in the DFT code, 2 runs (1 to 2 atoms): 8 s each on 8 vCPUs (AMD EPYC).", "PBEsol relaxation of a clean slab, 2 runs (96 atoms): 50 to 368 s each on 16 vCPUs (AMD EPYC).", "r²SCAN+rVV10 single point of a clean slab, with the search for lower states, in the DFT code (96 atoms): 764 s on 16 vCPUs (AMD EPYC).", "r²SCAN+rVV10 states of a free atom in the DFT code (1 atoms): 23 s on 8 vCPUs (AMD EPYC).", "RPBE single point of a clean slab, with the search for lower states, in the DFT code (96 atoms): 435 s on 16 vCPUs (AMD EPYC).", "RPBE states of a free atom in the DFT code (1 atoms): 7 s on 8 vCPUs (AMD EPYC).", "PBEsol single point of a clean slab, with the search for lower states, in the DFT code (96 atoms): 374 s on 16 vCPUs (AMD EPYC).", "PBEsol states of a free atom in the DFT code (1 atoms): 11 s on 8 vCPUs (AMD EPYC)."]}